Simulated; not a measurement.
{"formula": "LaPd2Au3", "space_group": "Imm2", "property": "orbital make-up of the electronic states", "method": {"name": "r²SCAN, with Löwdin's projections of the states", "program": "our DFT code", "known_error": "In our tests on 61 crystals, our DFT code and VASP agreed within 0.05 eV on a centre and 1 point on a share nine times in ten, but another choice of orbitals often changes a share by 10 to 60% of itself, and typically moves a centre by 0.1 eV, or by 0.3 for an early metal's d and 0.7 for a metal's p."}, "notes": ["Our DFT code projects the states on free atoms' orbitals, made orthogonal by Löwdin's method, and our own script averages over energy, so counts and shares are approximate.", "A shell's centre is the mean energy of the middle 80% of its filled states, over all its element's atoms, and its marks are the means around their 10% and 90% points. Its count includes its share of the bonds, so a formally empty shell has one too.", "Energies are from the Fermi level, and states are counted down to −12 eV, or −17 for La 5d. A shell may have gaps between its marks, so its centre is a mean and needn't be a level. Weight in a distant band can pull a mark far out, and the centre too.", "Densities of states are of both spins, and are converged to about 5%, except beside narrow peaks and in dips. Those at the Fermi level are averaged over about 0.1 eV, so beside a steep edge they take in its tail.", "The d shell of La is wide enough to take in part of the neighbours' states, so its weight in the filled states and at the Fermi level can be too high.", "The f shell of La is empty in the free atom, so its count is mixed in from other states, and its weight in the filled states and at the Fermi level depends much on the projection.", "These states are calculated without spin–orbit coupling, which would split Au 5d."], "caution": "Some of these results are doubtful; see the notes after them.", "values": {"filled_shells": {"La 5d": {"electrons_per_atom": 2.1, "centre_eV": -3.35, "lower_mark_eV": -6.0, "upper_mark_eV": -1.0}, "La 4f": {"electrons_per_atom": 0.2, "centre_eV": -2.65, "lower_mark_eV": -5.4, "upper_mark_eV": -0.6}, "Pd 4d": {"electrons_per_atom": 9.4, "centre_eV": -2.67, "lower_mark_eV": -5.0, "upper_mark_eV": -1.4}, "Au 5d": {"electrons_per_atom": 9.7, "centre_eV": -4.56, "lower_mark_eV": -6.1, "upper_mark_eV": -2.6}}, "states_at_the_fermi_level_per_eV_per_atom": 0.17, "mean_states_per_eV_per_atom_in_ranges_from_the_fermi_level": {"−1.5 to 0 eV": 0.45, "−0.3 to 0 eV": 0.13, "0 to 0.3 eV": 0.22, "0 to 1.5 eV": 0.43}, "shares_at_the_fermi_level_percent": {"La 5d": 22, "Pd 4d": 19, "Au 5d": 9, "La 4f": 4, "the rest": 46}, "states_at_the_fermi_level_per_eV_per_atom_of_its_element": {"La 5d": 0.22, "La 4f": 0.038, "Pd 4d": 0.094, "Au 5d": 0.03}}, "structure": {"cell": {"a": 5.442, "b": 5.542, "c": 7.691}, "sites": [["La", "2a", 0, 0, 0], ["Pd", "4d", 0, 0.2493, 0.3712], ["Au", "2b", 0, 0.5, 0.7461], ["Au", "4c", 0.2491, 0, 0.6196]], "relaxed_in": "r²SCAN", "starting_structure": "a guess, made by putting other elements into another crystal's structure, and relaxing or resizing it with learned potentials"}, "ground_state": {"method": "r²SCAN", "program": "our DFT code", "energy_above_hull_meV_per_atom": 0, "magnetic_order": "none"}, "notes_on_the_results": {"notes": ["Within 1.5 eV of the Fermi level the density of states, per eV and atom and averaged over about 0.1 eV, is highest (1.06) at the lower end of that range. Within 1.5 eV of the Fermi level it is lowest (0.12) at −0.30 eV.", "The rest of the states lies in shells that aren't named, such as most elements' outer s, or in no orbital, as between the atoms. At the Fermi level it is so large that the named shells are a poor description. Most metals' empty p shells aren't projected on, so their neighbours' counts and shares take in part of that weight."]}, "run_times": {"this_property": ["Our DFT code, r²SCAN single point with density of states (6 atoms, 8×8×8 k-mesh, 15×15×15 k-mesh for the density of states): 34 s on 16 vCPUs (AMD EPYC)."]}}